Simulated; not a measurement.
{"formula": "KTi6S8", "space_group": "P-3", "property": "plasma frequency and Fermi velocity", "method": {"name": "r²SCAN", "program": "The DFT code and BoltzTraP2 26.3.1", "known_error": "In our tests on 28 metals, its plasma frequencies missed the measured ones by 13% in the median and were mostly too high, most of all in the magnets Fe and FeSn, at 1.7 and 2.6 times the measured."}, "notes": ["BoltzTraP2 interpolated the bands from 1058 irreducible k-points. The sums over the Fermi surface are at 300 K, without spin–orbit coupling. The plasma frequency is Drude's, unscreened. All electrons are taken to have one mean free path λ, which isn't calculated. Correlations that make electrons heavier are left out."], "values": {"plasma_frequency_eV": 2.14, "rms_fermi_velocity_1e5_m_per_s": 2.67, "resistivity_times_mean_free_path_1e-16_ohm_m2": 32.6, "lowest_plasma_frequency_eV": 1.9, "highest_plasma_frequency_eV": 2.55, "resistivity_times_mean_free_path_along_best_axis_1e-16_ohm_m2": 24.0, "resistivity_times_mean_free_path_along_worst_axis_1e-16_ohm_m2": 39.7}, "structure": {"cell": {"a": 9.454, "c": 3.449}, "sites": [["K", "1a", 0, 0, 0], ["Ti", "6g", 0.1351, 0.4895, 0.2495], ["S", "2d", "1/3", "2/3", 0.7497], ["S", "6g", 0.0475, 0.6921, 0.2512]], "relaxed_in": "r²SCAN", "starting_structure": "a guess, made by putting other elements into another crystal's structure, and relaxing or resizing it with learned potentials"}, "ground_state": {"method": "r²SCAN", "program": "dft", "energy_above_hull_meV_per_atom": 0, "magnetic_order": "none"}, "notes_on_the_results": {"notes": ["The plasma frequency is 1.90 eV in the ab plane and 2.55 along c, with a root mean square of 2.14. On their own k-mesh, these sums have 0.44 states per eV and atom at the Fermi level.", "The resistivity times λ is 39.7 × 10⁻¹⁶ Ω m² in the ab plane and 24.0 along c, with a harmonic mean of 32.6."]}, "run_times": {"this_property": ["r²SCAN single point with band energies, 7 runs (15 atoms, 192 k-points): from 9 s to 26 s (both of those: bands at 320 k-points) on 16 vCPUs, summing to 2.1 min.", "BoltzTraP2, band interpolation and Boltzmann transport, 4 runs (15 atoms, 8 bands): from 3 s (64 irreducible k-points) to 8 s (1,058 irreducible k-points) on 4 vCPUs (AMD EPYC), summing to 19 s.", "Together these used 36 vCPU-minutes."]}}